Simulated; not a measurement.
{"material": "Pnma HfSi(110) on I-42m Cu₂HgGeS₄(110)", "family": "metals on semiconductors and insulators", "design": {"substrate": "Cu2HgGeS4", "film": "HfSi", "fit": 1}, "method": "One abrupt interface between two stoichiometric slabs in vacuum, at 0 K, with the film strained to the substrate. Indices are on the axes of each space group's standard setting. Each crystal was relaxed beforehand in r²SCAN+rVV10 in VASP. The learned potential PET-MAD ranked its faces and endings, and with D3 chose the arrangement, and but for magnetic metals and some other magnets set the film's thinning and inner displacements and each slab's far face, which DFT holds as they are. r²SCAN+rVV10 in our DFT code (PAW, 480 eV, dipole correction) relaxed up to 6 Å on each side of the interface, and the same atoms of each slab alone, for up to three pairs of endings. The values are those of the pair with the highest work of separation less the cost of its two cuts, which is the potential's less what the bare slabs gain in DFT. Band edges are those of the unstrained bulk crystals in HSE06, plus any spin–orbit shift from r²SCAN in VASP, lined up by the atoms' potentials in each slab's middle, and followed to the interface along any field there.", "check_against_measurements": {"summary": "The barriers were compared with published measurements on 249 pairs, whatever face was measured and with a pair's two barriers related by its measured gap, and were 0.45 eV off for electrons and 0.53 for holes (root mean square), with the largest misses on wide gaps. Their differences between two substrates under one metal beat predicting none, though for electrons only narrowly without the gaps of over 5 eV, but those between two metals on one substrate didn't: they were 0.44 eV off against 0.38, though 70% of those measured at 0.2 eV or more had the right sign. The works were compared with those of 62 pairs, mostly from liquid drops on ceramics or glass and then raised by 28% (the median by which the solid metals' calculated surface energies exceed their liquids' measured surface tensions), and were 0.76 J/m² too high on average, most of all on nitrides, SiC and diamond, and their differences were worse than predicting none (1.04 against 0.54 J/m²). The dipole is unchecked. Where two metals' barriers were calculated to differ by 0.65 eV or more, the measured difference was typically a third of that, so a ranking of metals is the calculation's, and may not hold in real contacts. The 25 electron barriers that were calculated at 0.6 eV or less, with 1.5 eV or more for holes, were 0.5 eV too low on average. About a fifth of the library was added after this comparison: most of its magnets, ordered alloys and semimetals, every crystal of over 24 atoms, and those with Pr, Nd or a noble gas. Eleven electron barriers with those metals, seven of them Cr's, were then 0.77 eV off, or 0.43 without Cr on BN, which was 2.2 eV too low. Three more were stopped unfinished.", "properties": {"electron barrier": {"bar": "missed, with an error in a change of substrate of 0.63 eV, against a bar of 0.40 and 1.31 for predicting no change", "least_change_taken_as_resolved": "0.65 eV"}, "hole barrier": {"bar": "missed, with an error in a change of substrate of 0.80 eV, against a bar of 0.40 and 1.71 for predicting no change", "least_change_taken_as_resolved": "0.8 eV"}}, "failed": {"a barrier's change between two metals on one substrate": "an error of 0.44 eV, against a bar of 0.40 and 0.38 for predicting no change", "work of separation": "an error in a change of 1.04 J/m², against a bar of 0.45 and 0.54 for predicting no change"}}, "known_limit": "Against measurements of liquid metals on crystals with a gap, this method's works of separation did worse than predicting no change. They are those of ideal, clean faces, and can be many times the measured ones, above all on diamond, SiC and nitrides. Our DFT code often warns that a k-mesh, which is shifted off Γ, lacks the crystal's symmetry. For 107 bulk crystals with that warning, the HSE06 gaps were within 0.1 eV of VASP's. Its effect on the slabs is untested.", "warnings": ["Spin–orbit coupling may close or invert Cu₂HgGeS₄'s gap, which these edges don't allow for, so they may be out by a few tenths of an eV.", "Nothing tests how far the two crystals would react in time, or whether this interface could be grown. Other faces, endings or oxygen contents can give very different values."], "caution": "Some of these results are doubtful; see the notes after them.", "substrate": {"formula": "Cu2HgGeS4", "space_group": "I-42m", "lattice_lengths_A": [5.491, 5.491, 10.44], "face": "(110)", "cells_in_the_ending": 1, "outer_planes_before_relaxing": "CuS, HgGeS₂ at 1.9 Å (the cut goes through a plane of Cu₂S₂, and leaves it partly filled, with CuS)", "on_the_relaxed_bare_face": "each element's outermost atom lies at a depth of 0.0 Å for S, 0.8 Å for Cu, 1.9 Å for Ge and 2.4 Å for Hg", "hse06_gap_eV": 1.08, "r2scan_rvv10_gap_without_spin_orbit_coupling_eV": 0.31, "spin_orbit_coupling_included": true, "bare_ionisation_energy_eV": 6.08, "bare_electron_affinity_eV": 5.0}, "film": {"formula": "HfSi", "space_group": "Pnma", "lattice_lengths_A": [6.853, 3.761, 5.218], "face": "(110)", "cells_in_the_ending": 1, "outer_planes_before_relaxing": "Hf, Si₂ at 0.6 Å, Hf at 1.2 Å, Hf at 1.6 Å", "on_the_relaxed_bare_face": "each element's outermost atom lies at a depth of 0.0 Å for Hf and 0.1 Å for Si", "note": "The lattice lengths are the unstrained crystal's, and the bare levels the strained film's.", "bare_work_function_eV": 3.81}, "fit": "2 cells of HfSi(110) on 2 of Cu₂HgGeS₄(110), with [1-10] along [1-10], in 81.1 Å² and 152 atoms; the film is strained by +0.0% and −0.7% in the plane and +0.3% along its normal", "values": {"electron_barrier_eV": 0.52, "hole_barrier_eV": 0.56, "work_of_separation_J_per_m2": 1.8, "shortest_distance_across_A": 2.21, "interface_dipole_eV": -1.71}, "standard_errors": {"electron_barrier_eV": 0.2, "hole_barrier_eV": 0.2, "interface_dipole_eV": 0.2}, "definitions": {"electron_barrier_eV": "The substrate's conduction edge less the Fermi level.", "hole_barrier_eV": "The Fermi level less the substrate's valence edge.", "work_of_separation_J_per_m2": "The energy to part the interface into two relaxed slabs, with the film still strained.", "shortest_distance_across_A": "The shortest distance between an atom of the substrate and one of the film.", "interface_dipole_eV": "How far joining raises the film's levels against the substrate's, from where a common vacuum level puts them.", "standard_errors": "Rough allowances for tied endings, a field in a slab, charge in r²SCAN's bands or a semimetal's gap on the k-mesh. They aren't statistical, and leave out the method's own error."}, "search": ["the learned potential PET-MAD, with D3's dispersion, relaxed 64 placings of 2 pairs of endings, and has a work of separation of 2.01 J/m² for this one", "Cu₂HgGeS₄ ends, before relaxing and in one cell of its face, in CuS, HgGeS₂ at 1.9 Å (the cut goes through a plane of Cu₂S₂, and leaves it partly filled, with CuS)", "HfSi ends, before relaxing and in one cell of its face, in Hf, Si₂ at 0.6 Å, Hf at 1.2 Å, Hf at 1.6 Å"], "other_endings": ["in the same DFT with HfSi ending in Si, Hf at 0.4 Å, Hf at 0.9 Å, Si₂ at 1.5 Å (the cut goes through a plane of Si₂, and leaves it partly filled, with Si), which ranks 0.29 J/m² behind: electron barrier 0.58 eV, hole barrier 0.50 eV, dipole −1.51 eV and work of separation 1.55 J/m², with a bare work function of 4.08 eV for HfSi and Si–S nearest across (its joined cell's furthest atom, of Hg, moved 1.31 Å; less sure, for charge in r²SCAN's own bands, a rearranged joined cell and the start of a reaction or of mixing)"], "bonding": "shortest distance across 2.21 Å (Si–S, the film's atom first); contacts within 1.17 times their covalent radii and 0.7 Å of both atoms' shortest: Si–S 1.2 per nm² at 2.21 Å, Si–Cu 4.9 per nm² at 2.33–2.62 Å, Hf–S 7.4 per nm² at 2.52–2.77 Å, Hf–Cu 3.7 per nm² at 2.70–2.98 Å, Hf–Hg 3.7 per nm² at 2.87–3.22 Å", "structure": {"cell_A": [[4.635, 6.231, 0.0], [-8.377, 6.231, 0.0], [0.0, 0.0, 48.0]], "symbols": "Cu S Hg Ge S S S Cu Cu S Hg Ge S S S Cu Cu S Hg Ge S S S Cu Cu S Hg Ge S S S Cu Cu S Hg Ge S S S Cu Cu S Hg Ge S S S Cu Cu S Hg Ge S S S Cu Cu S Hg Ge S S S Cu Cu S Hg Ge S S S Cu Cu S Hg Ge S S S Cu Cu S Hg Ge S S S Cu Cu S Hg Ge S S S Cu Hf Si Si Hf Hf Si Si Hf Hf Si Si Hf Hf Si Si Hf Hf Si Si Hf Hf Si Si Hf Hf Si Si Hf Hf Si Si Hf Hf Si Si Hf Hf Si Si Hf Hf Si Si Hf Hf Si Si Hf Hf Si Si Hf Hf Si Si Hf", "substrate_atoms": 96, "positions_from_the_learned_potential_A": [[-4.66, 6.71, 7.41], [-2.72, 6.94, 6.62], [-5.64, 9.33, 9.02], [4.58, 6.24, 8.5], [-6.25, 6.87, 8.8], [-3.46, 10.24, 8.5], [-2.96, 7.06, 10.37], [-1.0, 3.14, 10.53], [1.45, 6.19, 10.65], [1.16, 3.95, 10.79], [-8.38, 6.23, 12.53], [-6.06, 9.35, 12.53], [-3.88, 9.9, 12.53], [-5.97, 7.1, 12.53], [1.18, 3.96, 14.28], [-5.12, 6.23, 14.48], [-0.94, 3.12, 14.48], [-3.01, 7.08, 14.67], [-6.06, 9.35, 16.42], [-8.38, 6.23, 16.42], [-6.2, 6.79, 16.42], [-3.65, 10.22, 16.42], [-3.01, 7.08, 18.16], [-0.94, 3.12, 18.36], [-5.12, 6.23, 18.36], [1.18, 3.96, 18.55], [0.0, 0.0, 20.3], [-6.06, 9.35, 20.3], [-3.88, 9.9, 20.3], [-5.97, 7.1, 20.3], [1.18, 3.96, 22.05], [-5.12, 6.23, 22.24], [-0.94, 3.12, 22.24], [-3.01, 7.08, 22.44], [-6.06, 9.35, 24.18], [0.0, 0.0, 24.18], [-6.2, 6.79, 24.18], [-3.65, 10.22, 24.18], [-2.88, 6.97, 26.04], [-0.93, 3.08, 26.14], [1.51, 6.16, 25.99], [1.18, 3.96, 26.32], [4.07, 6.38, 28.59], [-5.86, 9.28, 27.84], [-3.77, 9.95, 28.15], [-5.99, 7.12, 28.16], [1.58, 3.83, 29.89], [-3.61, 9.27, 30.41], [1.84, 6.71, 7.41], [-0.85, 0.71, 6.62], [-3.77, 3.1, 9.02], [-1.93, 6.24, 8.5], [0.25, 6.87, 8.8], [-1.59, 4.01, 8.5], [-1.09, 0.83, 10.37], [-2.87, 9.37, 10.53], [-5.05, 6.19, 10.65], [-0.72, 10.18, 10.79], [-1.87, 6.23, 12.53], [0.45, 9.35, 12.53], [-2.01, 3.67, 12.53], [0.54, 7.1, 12.53], [-0.69, 10.19, 14.28], [1.38, 6.23, 14.48], [-2.81, 9.35, 14.48], [3.5, 7.08, 14.67], [-4.19, 3.12, 16.42], [-1.87, 6.23, 16.42], [0.31, 6.79, 16.42], [-1.78, 3.98, 16.42], [3.5, 7.08, 18.16], [-2.81, 9.35, 18.36], [1.38, 6.23, 18.36], [-5.32, 3.96, 18.55], [-1.87, 6.23, 20.3], [-4.19, 3.12, 20.3], [-2.01, 3.67, 20.3], [0.54, 7.1, 20.3], [-5.32, 3.96, 22.05], [1.38, 6.23, 22.24], [-2.81, 9.35, 22.24], [-1.14, 0.84, 22.44], [0.45, 9.35, 24.18], [-1.87, 6.23, 24.18], [0.31, 6.79, 24.18], [-1.78, 3.98, 24.18], [-1.05, 0.81, 26.0], [-2.82, 9.22, 26.11], [-5.02, 6.28, 26.1], [-5.41, 4.03, 26.15], [-1.07, 6.65, 29.72], [0.39, 9.28, 27.76], [-2.16, 3.94, 27.96], [0.46, 7.1, 27.79], [-5.08, 4.4, 29.35], [-1.29, 2.44, 29.35], [-0.09, 3.41, 41.38], [-2.68, 4.3, 41.27], [1.33, 5.57, 41.04], [-1.2, 6.41, 40.38], [1.63, 8.06, 39.95], [-0.89, 8.98, 39.7], [-1.46, 3.86, 39.22], [-4.06, 4.82, 38.83], [0.89, 4.85, 38.35], [-1.75, 5.81, 37.87], [2.37, 6.94, 37.63], [-0.15, 7.84, 37.22], [-1.99, 3.21, 36.68], [-4.5, 4.1, 36.27], [-0.38, 5.24, 36.0], [-3.01, 6.2, 35.53], [1.92, 6.25, 35.07], [-0.68, 7.21, 34.65], [-1.24, 2.12, 34.35], [-3.75, 3.0, 33.91], [-0.96, 4.64, 33.45], [-3.48, 5.52, 32.93], [0.66, 6.61, 32.66], [-1.94, 7.6, 32.31], [-1.65, 1.36, 31.83], [0.41, 8.54, 31.31], [-0.3, 3.58, 31.12], [-2.82, 4.46, 30.55], [-4.28, 6.53, 41.38], [-6.87, 7.41, 41.27], [-2.86, 8.69, 41.04], [-5.38, 9.53, 40.38], [-2.56, 11.18, 39.95], [3.3, 5.87, 39.7], [-5.65, 6.98, 39.22], [0.13, 1.7, 38.83], [-3.3, 7.96, 38.35], [-5.94, 8.93, 37.87], [-1.82, 10.05, 37.63], [-4.34, 10.95, 37.22], [-6.18, 6.33, 36.68], [-0.32, 0.99, 36.27], [-4.57, 8.36, 35.99], [1.17, 3.09, 35.53], [-2.26, 9.36, 35.06], [-4.88, 10.32, 34.66], [-5.42, 5.24, 34.34], [-7.94, 6.11, 33.92], [-5.14, 7.76, 33.43], [0.72, 2.38, 32.96], [-3.54, 9.76, 32.69], [2.26, 4.48, 32.3], [-5.85, 4.54, 31.77], [-3.78, 11.68, 31.27], [-4.27, 6.82, 31.04], [-6.87, 7.54, 30.62]], "relaxed_positions_A": [[-4.66, 6.71, 7.41], [-2.72, 6.94, 6.62], [-5.64, 9.33, 9.02], [4.58, 6.24, 8.5], [-6.25, 6.87, 8.8], [-3.46, 10.24, 8.5], [-2.96, 7.06, 10.37], [-1.0, 3.14, 10.53], [1.45, 6.19, 10.65], [1.16, 3.95, 10.79], [-8.38, 6.23, 12.53], [-6.06, 9.35, 12.53], [-3.88, 9.9, 12.53], [-5.97, 7.1, 12.53], [1.18, 3.96, 14.28], [-5.12, 6.23, 14.48], [-0.94, 3.12, 14.48], [-3.01, 7.08, 14.67], [-6.06, 9.35, 16.42], [-8.38, 6.23, 16.42], [-6.2, 6.79, 16.42], [-3.65, 10.22, 16.42], [-3.01, 7.08, 18.16], [-0.94, 3.12, 18.36], [-5.12, 6.23, 18.36], [1.18, 3.96, 18.55], [0.0, 0.0, 20.3], [-6.06, 9.35, 20.3], [-3.88, 9.9, 20.3], [-5.97, 7.1, 20.3], [1.18, 3.96, 22.05], [-5.12, 6.23, 22.24], [-0.94, 3.12, 22.24], [-3.01, 7.08, 22.44], [-6.06, 9.35, 24.18], [0.0, 0.0, 24.18], [-6.2, 6.79, 24.18], [-3.65, 10.22, 24.18], [-2.89, 6.97, 26.04], [-0.92, 3.09, 26.14], [1.52, 6.17, 25.98], [1.18, 3.98, 26.33], [3.85, 6.38, 28.69], [-5.87, 9.24, 27.8], [-3.8, 9.95, 28.17], [-6.13, 7.1, 28.12], [1.62, 3.89, 29.92], [-3.51, 9.21, 30.4], [1.84, 6.71, 7.41], [-0.85, 0.71, 6.62], [-3.77, 3.1, 9.02], [-1.93, 6.24, 8.5], [0.25, 6.87, 8.8], [-1.59, 4.01, 8.5], [-1.09, 0.83, 10.37], [-2.87, 9.37, 10.53], [-5.05, 6.19, 10.65], [-0.72, 10.18, 10.79], [-1.87, 6.23, 12.53], [0.45, 9.35, 12.53], [-2.01, 3.67, 12.53], [0.54, 7.1, 12.53], [-0.69, 10.19, 14.28], [1.38, 6.23, 14.48], [-2.81, 9.35, 14.48], [3.5, 7.08, 14.67], [-4.19, 3.12, 16.42], [-1.87, 6.23, 16.42], [0.31, 6.79, 16.42], [-1.78, 3.98, 16.42], [3.5, 7.08, 18.16], [-2.81, 9.35, 18.36], [1.38, 6.23, 18.36], [-5.32, 3.96, 18.55], [-1.87, 6.23, 20.3], [-4.19, 3.12, 20.3], [-2.01, 3.67, 20.3], [0.54, 7.1, 20.3], [-5.32, 3.96, 22.05], [1.38, 6.23, 22.24], [-2.81, 9.35, 22.24], [-1.14, 0.84, 22.44], [0.45, 9.35, 24.18], [-1.87, 6.23, 24.18], [0.31, 6.79, 24.18], [-1.78, 3.98, 24.18], [-1.03, 0.8, 26.01], [-2.86, 9.23, 26.14], [-5.04, 6.27, 26.12], [-5.45, 4.02, 26.14], [-0.99, 6.6, 29.72], [0.42, 9.31, 27.73], [-2.16, 4.0, 27.92], [0.52, 7.14, 27.79], [-5.01, 4.45, 29.36], [-1.35, 2.5, 29.35], [-0.08, 3.35, 41.42], [-2.67, 4.24, 41.32], [1.34, 5.51, 41.08], [-1.19, 6.35, 40.43], [1.64, 8.0, 40.0], [-0.88, 8.92, 39.75], [-1.45, 3.8, 39.27], [-4.05, 4.75, 38.87], [0.9, 4.79, 38.39], [-1.74, 5.75, 37.91], [2.38, 6.87, 37.68], [-0.14, 7.77, 37.26], [-1.98, 3.15, 36.72], [-4.49, 4.04, 36.32], [-0.36, 5.19, 36.03], [-2.98, 6.15, 35.56], [1.94, 6.23, 35.09], [-0.65, 7.17, 34.66], [-1.21, 2.09, 34.36], [-3.73, 2.98, 33.93], [-0.91, 4.61, 33.45], [-3.44, 5.51, 32.96], [0.71, 6.59, 32.65], [-1.89, 7.58, 32.3], [-1.59, 1.37, 31.78], [0.44, 8.51, 31.3], [-0.24, 3.61, 31.07], [-2.8, 4.54, 30.56], [-4.27, 6.47, 41.42], [-6.86, 7.35, 41.32], [-2.85, 8.63, 41.08], [-5.37, 9.47, 40.43], [-2.55, 11.12, 40.0], [3.31, 5.81, 39.75], [-5.64, 6.91, 39.27], [0.14, 1.64, 38.87], [-3.29, 7.9, 38.39], [-5.93, 8.87, 37.91], [-1.81, 9.99, 37.68], [-4.33, 10.89, 37.26], [-6.17, 6.27, 36.72], [-0.3, 0.93, 36.32], [-4.54, 8.31, 36.04], [1.2, 3.03, 35.57], [-2.25, 9.33, 35.08], [-4.85, 10.29, 34.69], [-5.39, 5.2, 34.37], [-7.92, 6.08, 33.96], [-5.12, 7.73, 33.5], [0.75, 2.35, 32.98], [-3.51, 9.72, 32.7], [2.3, 4.44, 32.33], [-5.81, 4.53, 31.78], [-3.75, 11.66, 31.3], [-4.26, 6.86, 31.08], [-6.87, 7.54, 30.64]], "largest_force_eV_per_A": 0.032}, "notes_on_the_results": {"warnings": ["Cu₂HgGeS₄'s bare levels, and so the dipole, are those of its partly filled plane, and may be far from a real surface's. So may the line-up, where the crystals hardly bond.", "The Fermi level has reached r²SCAN's own valence band, whose carriers hold it back, so the barriers are less sure. The edges are read just behind the relaxed atoms.", "The joined cell has rearranged, moving an atom of Hg in Cu₂HgGeS₄ by 1.9 Å, and another search could end elsewhere.", "The crystals have begun to react or mix, and the values include that. These atoms have lost at least half of their shortest bonds to their own crystal, and are bonded to the other: 1 S of Cu₂HgGeS₄ (from Cu to Si), 2 Cu of Cu₂HgGeS₄ (from S to Si), 1 Hg of Cu₂HgGeS₄ (from S to Hf) and 1 S of Cu₂HgGeS₄ (from Cu to Hf)."]}, "run_times": ["structure search with the learned potential PET-MAD and D3 (152 atoms): 402 s on 16 vCPUs (AMD EPYC).", "r²SCAN+rVV10 potentials and edges of a bulk crystal in our DFT code (8 atoms): 6 s on 16 vCPUs (AMD EPYC).", "HSE06 band edges of a bulk crystal in our DFT code (8 atoms): 14 s on 16 vCPUs (AMD EPYC).", "r²SCAN+rVV10 relaxation of a slab in our DFT code, 5 runs (56 to 152 atoms): 65 to 585 s each on 16 vCPUs (AMD EPYC, Intel Xeon).", "r²SCAN+rVV10 single point of a slab in our DFT code, 5 runs (56 to 152 atoms): 42 to 588 s each on 16 vCPUs (AMD EPYC, Intel Xeon)."]}